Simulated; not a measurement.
{"formula": "Sn5F12", "space_group": "P2_1/c", "property": "electric field gradients and quadrupole couplings", "method": {"name": "r²SCAN", "program": "dft", "known_error": "In our tests on 74 crystals, 83 quadrupole couplings of various elements lay typically 10% from the measured ones, and within 25% four times in five, though small ones can be far off."}, "notes": ["The gradients are for atoms at rest. Vzz is the tensor's principal value of largest size. A site's number counts its element's sites in the structure's order.", "Spin–orbit coupling is left out, which can move the gradients at and beside Sn. In our tests it moved some heavy elements' by next to nothing, and Bi's in Bi₂Se₃ by over half.", "The remaining notes are on the crystal's structure and ground state.", "The gap of a halide in r²SCAN is typically 25 to 35% too narrow, by our tests."], "values": {"sites": {"Sn1": {"Vzz_1e21_V_per_m2": -8.08, "asymmetry": 0.47}, "Sn2": {"Vzz_1e21_V_per_m2": -20.8, "asymmetry": 0.15}, "Sn3": {"Vzz_1e21_V_per_m2": -20.5, "asymmetry": 0.17}, "F1": {"Vzz_1e21_V_per_m2": 11.4, "asymmetry": 0.21, "Vzz_axis": "towards a neighbouring Sn"}, "F2": {"Vzz_1e21_V_per_m2": 10.6, "asymmetry": 0.38, "Vzz_axis": "towards a neighbouring Sn"}, "F3": {"Vzz_1e21_V_per_m2": 10.3, "asymmetry": 0.48, "Vzz_axis": "towards a neighbouring Sn"}, "F4": {"Vzz_1e21_V_per_m2": 11.1, "asymmetry": 0.1, "Vzz_axis": "towards a neighbouring Sn"}, "F5": {"Vzz_1e21_V_per_m2": 8.63, "asymmetry": 0.44, "Vzz_axis": "at 25° to its shortest bond (to Sn)"}, "F6": {"Vzz_1e21_V_per_m2": 8.42, "asymmetry": 0.45, "Vzz_axis": "at 22° to its shortest bond (to Sn)"}}}, "structure": {"cell": {"a": 8.947, "b": 7.901, "c": 8.061, "beta": 95.1}, "sites": [["Sn", "2a", 0, 0, 0], ["Sn", "4e", 0.2017, 0.0561, 0.5977], ["Sn", "4e", 0.4096, 0.6285, 0.6722], ["F", "4e", 0.0613, 0.1352, 0.1958], ["F", "4e", 0.1407, 0.6805, 0.5892], ["F", "4e", 0.1709, 0.0984, 0.8884], ["F", "4e", 0.3384, 0.555, 0.8995], ["F", "4e", 0.3546, 0.6175, 0.2352], ["F", "4e", 0.3892, 0.2109, 0.6612]], "relaxed_in": "r²SCAN", "starting_structure": "a guess, made by putting other elements into another crystal's structure, and relaxing or resizing it with learned potentials"}, "ground_state": {"method": "r²SCAN", "program": "dft", "energy_above_hull_meV_per_atom": 8, "magnetic_order": "none"}, "notes_on_the_results": {"notes": ["By Löwdin's projections, F1's p orbital along the axis of Vzz holds 1.77 electrons, and the two across it 1.93 each on average; F2's p orbital along the axis of Vzz holds 1.77 electrons, and the two across it 1.93 each on average; F4's p orbital along the axis of Vzz holds 1.75 electrons, and the two across it 1.94 each on average. These counts move charge from anions to cations, so they compare only between sites with like neighbours, and to about 0.03 electron. In our tests an imbalance of under 0.2 electron followed the gradient poorly."]}, "run_times": {"this_property": ["r²SCAN single point with electric field gradients (34 atoms, 72 k-points): 19 s on 16 vCPUs (AMD EPYC).", "r²SCAN single point (34 atoms, 72 k-points): 28 s on 16 vCPUs (AMD EPYC).", "Together these used 13 vCPU-minutes."]}}